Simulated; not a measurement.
{"formula": "Ba3Sb2", "space_group": "I-42d", "property": "effective masses", "method": {"name": "r²SCAN+rVV10 without spin–orbit coupling or phonons, as the bare bands' conductivity masses, averaged over each edge's carriers at 300 K", "program": "The DFT code and BoltzTraP2 26.3.1", "known_error": "In our tests against HSE06 with spin–orbit coupling, r²SCAN's mean masses were 8% off for the electrons of 12 semiconductors and 13% off for the holes of nine, which were mostly too light."}, "notes": ["A carrier's mass is the harmonic mean over directions.", "The distance to the next band is the least at one k-point, among the states within 0.1 eV of the edge.", "A density-of-states mass gives the effective density of states at 300 K, and can lie under the conductivity mass where a band isn't parabolic.", "Spin–orbit coupling on its heavy atoms can change the masses markedly.", "Spin–orbit coupling splits a degenerate valence top, and can make the holes' density-of-states mass lighter.", "The calculated cell is nearly 3 copies of a smaller one. That folds the bands, so the next band can be the same one, brought from another wavevector.", "The remaining notes are on the crystal's structure and ground state.", "The ground state's band edges weren't searched for again with spin–orbit coupling, so its gap with that may be too wide. The ground state's two gaps alone don't show whether spin–orbit coupling has inverted the bands.", "With spin–orbit coupling a gap in r²SCAN+rVV10 is usually too narrow, unless the bands are inverted, so it needn't be nearer the real one than the gap without."], "caution": "The crystal's structure or ground state is in some doubt; see the notes after the results.", "values": {"electron_mass_mₑ": 0.57, "electron_masses_by_direction_mₑ": {"in the ab plane": 1.0, "along c": 0.3}, "electron_density_of_states_mass_mₑ": 0.45, "effective_density_of_conduction_states_at_300_K_per_cm3": 7.7e+18, "distance_to_the_next_conduction_band_eV": 0.38, "hole_mass_mₑ": 0.71, "hole_masses_by_direction_mₑ": {"in the ab plane": 0.57, "along c": 1.4}, "hole_density_of_states_mass_mₑ": 1.1, "effective_density_of_valence_states_at_300_K_per_cm3": 2.8e+19, "distance_to_the_next_valence_band_eV": 0.0}, "structure": {"cell": {"a": 10.502, "c": 31.499}, "sites": [["Ba", "16e", 0.0685, 0.1814, 0.0663], ["Ba", "16e", 0.0729, 0.1866, 0.3921], ["Ba", "16e", 0.0841, 0.1584, 0.7326], ["Sb", "8c", 0, 0, 0.1654], ["Sb", "8d", 0.3794, 0.25, 0.125], ["Sb", "16e", 0.1403, 0.2425, 0.2885]], "relaxed_in": "r²SCAN+rVV10", "starting_structure": "a guess, made by putting other elements into another crystal's structure, and relaxing or resizing it with learned potentials"}, "ground_state": {"method": "r²SCAN+rVV10", "program": "dft", "energy_above_hull_meV_per_atom": 0, "magnetic_order": "none"}, "notes_on_the_results": {"notes": ["Two bands meet at the valence top, to within 5 meV.", "The remaining notes are on the crystal's structure and ground state.", "In r²SCAN+rVV10, a gap as narrow as this crystal's is often half the real one, or less."]}, "run_times": {"this_property": ["r²SCAN+rVV10 single point with band energies, 6 runs (40 atoms, 3×3×3 k-mesh): from 40 s (bands at 8 k-points) to 15 min (bands at 320 k-points) on 16 vCPUs, summing to 31 min.", "BoltzTraP2, band interpolation and Boltzmann transport (40 atoms, 12 bands, 188 irreducible k-points): 4 s on 4 vCPUs (AMD EPYC).", "Together these used 8.3 vCPU-hours."]}}